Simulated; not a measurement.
{"formula": "Y20Ge12C", "space_group": "P2/m", "property": "orbital make-up of the electronic states", "method": {"name": "r²SCAN, with Löwdin's projections of the states", "program": "our DFT code", "known_error": "In our tests on 61 crystals, our DFT code and VASP agreed within 0.05 eV on a centre and 1 point on a share nine times in ten, but another choice of orbitals often changes a share by 10 to 60% of itself, and typically moves a centre by 0.1 eV, or by 0.3 for an early metal's d and 0.7 for a metal's p."}, "notes": ["Our DFT code projects the states on free atoms' orbitals, made orthogonal by Löwdin's method, and our own script averages over energy, so counts and shares are approximate.", "A shell's centre is the mean energy of the middle 80% of its filled states, over all its element's atoms, and its marks are the means around their 10% and 90% points. Its count includes its share of the bonds, so a formally empty shell has one too.", "Energies are from the Fermi level, and states are counted down to −17 eV. A shell may have gaps between its marks, so its centre is a mean and needn't be a level. Weight in a distant band can pull a mark far out, and the centre too.", "Densities of states are of both spins, and are converged to about 5%, except beside narrow peaks and in dips. Those at the Fermi level are averaged over about 0.1 eV, so beside a steep edge they take in its tail.", "The rest of the states lies in shells that aren't named, such as most elements' outer s, or in no orbital, as between the atoms. Most metals' empty p shells aren't projected on, so their neighbours' counts and shares take in part of that weight.", "The d shell of Y is wide enough to take in part of the neighbours' states, so its weight in the filled states and at the Fermi level can be too high."], "structure": {"cell": {"a": 6.475, "b": 14.704, "c": 8.493, "beta": 90.01}, "sites": [["Y", "2i", 0, 0.3367, 0], ["Y", "2j", 0.5, 0.3285, 0], ["Y", "2k", 0, 0.1699, 0.5], ["Y", "2l", 0.5, 0.1626, 0.5], ["Y", "2m", 0.2266, 0, 0.7668], ["Y", "2n", 0.2548, 0.5, 0.2567], ["Y", "4o", 0.2273, 0.1166, 0.117], ["Y", "4o", 0.2517, 0.3788, 0.6208], ["Ge", "2m", 0.2411, 0, 0.3989], ["Ge", "2n", 0.2572, 0.5, 0.894], ["Ge", "4o", 0.2442, 0.1995, 0.8007], ["Ge", "4o", 0.2529, 0.3032, 0.3029], ["C", "1a", 0, 0, 0]], "relaxed_in": "r²SCAN", "starting_structure": "a guess, made by putting other elements into another crystal's structure, and relaxing or resizing it with learned potentials"}, "values": {"filled_shells": {"Y 4d": {"electrons_per_atom": 2.0, "centre_eV": null, "lower_mark_eV": null, "upper_mark_eV": -0.4}, "Ge 4s": {"electrons_per_atom": 1.4, "centre_eV": -8.35, "lower_mark_eV": -9.0, "upper_mark_eV": -6.9}, "Ge 4p": {"electrons_per_atom": 3.2, "centre_eV": -2.13, "lower_mark_eV": -3.6, "upper_mark_eV": -1.1}, "C 2p": {"electrons_per_atom": 3.3, "centre_eV": -2.05, "lower_mark_eV": -3.3, "upper_mark_eV": -1.0}}, "states_at_the_fermi_level_per_eV_per_atom": 0.49, "mean_states_per_eV_per_atom_in_ranges_from_the_fermi_level": {"−1.5 to 0 eV": 0.59, "−0.3 to 0 eV": 0.39, "0 to 0.3 eV": 0.5, "0 to 1.5 eV": 0.69}, "shares_at_the_fermi_level_percent": {"Y 4d": 85, "Ge 4p": 7, "C 2p": 1, "Ge 4s": 1, "the rest": 6}, "states_at_the_fermi_level_per_eV_per_atom_of_its_element": {"Y 4d": 0.69, "Ge 4s": 0.007, "Ge 4p": 0.093, "C 2p": 0.15}}, "ground_state": {"method": "r²SCAN", "program": "our DFT code", "energy_above_hull_meV_per_atom": 3, "magnetic_order": "none"}, "notes_on_the_results": {"notes": ["Part of Y 4d lies far down, among the s bands, which pull its lower mark down to −6.5 eV, and can pull its centre too, which comes out at −2.03 eV, so neither is given as a value.", "Within 1.5 eV of the Fermi level the density of states, per eV and atom and averaged over about 0.1 eV, is highest (1.24) at −1.20 eV. It stays above half of that from −2.48 to −0.88 eV, which reaches beyond those 1.5 eV. Within 1.5 eV of the Fermi level it is lowest (0.23) at −0.65 eV."]}, "run_times": {"this_property": ["Our DFT code, r²SCAN single point with density of states (33 atoms, 90 k-points, 400-point k-mesh for the density of states): 6.6 min on 16 vCPUs (Intel Xeon)."]}}